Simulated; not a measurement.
{"material": "I-42d CaGeN₂(001) on Fm-3m BaO(100)", "family": "junctions of semiconductors and insulators", "design": {"substrate": "BaO", "film": "CaGeN2", "fit": 1}, "method": "One abrupt interface between two stoichiometric slabs in vacuum, at 0 K, with the film strained to the substrate. Indices are on the axes of each space group's standard setting. Each crystal was relaxed beforehand in r²SCAN+rVV10 in VASP. The learned potential PET-MAD ranked its faces and endings, and with D3 chose the arrangement, and but for magnetic metals and some other magnets set the film's thinning and inner displacements and each slab's far face, which DFT holds as they are. r²SCAN+rVV10 in our DFT code (PAW, 480 eV, dipole correction) relaxed up to 6 Å on each side of the interface, and the same atoms of each slab alone, for up to three pairs of endings. The values are those of the pair with the highest work of separation less the cost of its two cuts, which is the potential's less what the bare slabs gain in DFT. Band edges are those of the unstrained bulk crystals in HSE06, plus any spin–orbit shift from r²SCAN in VASP, lined up by the atoms' potentials in each slab's middle, and followed to the interface along any field there.", "check_against_measurements": {"summary": "The valence offsets were compared with published measurements on 103 pairs, whatever face was measured, and the conduction offsets on 40, many of them derived from measured gaps. They were 0.91 and 0.93 eV off (root mean square). Half of the valence offsets were within 0.38 eV, but 19 missed by over 1 eV, and the worst by 3.9 eV. Sorted afterwards, those with a face that is said to be made neutral by a partly filled plane, or with a warning of a field, did no better than predicting no change, and those with a gap of over 6 eV were about 1.2 eV off. The work and the dipole are unchecked. About a fifth of the library was added after this comparison: most of its magnets, ordered alloys and semimetals, every crystal of over 24 atoms, and those with Pr, Nd or a noble gas.", "properties": {"valence offset": {"bar": "missed, with a mean error in a change of 0.92 eV, against a bar of 0.35 and 1.76 for predicting no change", "least_change_taken_as_resolved": "0.95 eV"}, "conduction offset": {"bar": "missed, with a mean error in a change of 0.70 eV, against a bar of 0.35 and 1.42 for predicting no change", "least_change_taken_as_resolved": "0.95 eV"}}}, "known_limit": "Our DFT code often warns that a k-mesh, which is shifted off Γ, lacks the crystal's symmetry. For 107 bulk crystals with that warning, the HSE06 gaps were within 0.1 eV of VASP's. Its effect on the slabs is untested.", "warnings": ["Nothing tests how far the two crystals would react in time, or whether this interface could be grown. Other faces, endings or oxygen contents can give very different values."], "caution": "Some of these results are doubtful; see the notes after them.", "substrate": {"formula": "BaO", "space_group": "Fm-3m", "lattice_lengths_A": [5.516, 5.516, 5.516], "face": "(100)", "cells_in_the_ending": 1, "outer_planes_before_relaxing": "BaO, BaO at 2.8 Å", "on_the_relaxed_bare_face": "each element's outermost atom lies at a depth of 0.0 Å for Ba and 0.1 Å for O", "hse06_gap_eV": 3.23, "r2scan_rvv10_gap_without_spin_orbit_coupling_eV": 2.27, "spin_orbit_coupling_included": true, "bare_ionisation_energy_eV": 4.07, "bare_electron_affinity_eV": 0.84}, "film": {"formula": "CaGeN2", "space_group": "I-42d", "lattice_lengths_A": [5.435, 5.435, 7.067], "face": "(001)", "cells_in_the_ending": 1, "outer_planes_before_relaxing": "N, CaGe at 0.9 Å, N₂ at 1.8 Å, CaGe at 2.7 Å (the cut goes through a plane of N₂, and leaves it partly filled, with N)", "on_the_relaxed_bare_face": "each element's outermost atom lies at a depth of 0.0 Å for N, 0.4 Å for Ca and 0.6 Å for Ge", "note": "The lattice lengths are the unstrained crystal's, and the bare levels the strained film's.", "hse06_gap_eV": 4.01, "r2scan_rvv10_gap_without_spin_orbit_coupling_eV": 3.28, "spin_orbit_coupling_included": true, "bare_ionisation_energy_eV": 5.41, "bare_electron_affinity_eV": 1.4}, "fit": "1 cell of CaGeN₂(001) on 2 of BaO(100), with [010] along [001], in 30.4 Å² and 72 atoms; the film is strained by +1.5% and +1.5% in the plane and −2.2% along its normal", "values": {"valence_offset_eV": 0.87, "conduction_offset_eV": 1.65, "work_of_separation_J_per_m2": 1.68, "shortest_distance_across_A": 1.9, "interface_dipole_eV": 2.22, "alignment": "staggered (type II), with the lower conduction edge in BaO and the higher valence edge in CaGeN₂"}, "standard_errors": {}, "definitions": {"valence_offset_eV": "The film's valence edge less the substrate's.", "conduction_offset_eV": "The film's conduction edge less the substrate's.", "work_of_separation_J_per_m2": "The energy to part the interface into two relaxed slabs, with the film still strained.", "shortest_distance_across_A": "The shortest distance between an atom of the substrate and one of the film.", "interface_dipole_eV": "How far joining raises the film's levels against the substrate's, from where a common vacuum level puts them."}, "search": ["the learned potential PET-MAD, with D3's dispersion, relaxed 32 placings, and has a work of separation of 1.74 J/m² for this one", "BaO ends, before relaxing and in one cell of its face, in BaO, BaO at 2.8 Å", "CaGeN₂ ends, before relaxing and in one cell of its face, in N, CaGe at 0.9 Å, N₂ at 1.8 Å, CaGe at 2.7 Å (the cut goes through a plane of N₂, and leaves it partly filled, with N)"], "other_endings": [], "bonding": "shortest distance across 1.90 Å (Ge–O, the film's atom first); contacts within 1.17 times their covalent radii and 0.7 Å of both atoms' shortest: Ge–O 3.3 per nm² at 1.90 Å, Ca–O 3.3 per nm² at 2.34 Å, N–Ba 9.9 per nm² at 2.49–3.00 Å", "structure": {"cell_A": [[3.901, 3.901, 0.0], [-3.901, 3.901, 0.0], [0.0, 0.0, 50.4]], "symbols": "Ba O Ba O Ba O Ba O Ba O Ba O Ba O Ba O Ba O Ba O Ba O Ba O Ba O Ba O N Ca Ge N N Ca Ge N N Ca Ge N N Ca Ge N N Ca Ge N N Ca Ge N N Ca Ge N N Ca Ge N N Ca Ge N N Ca Ge N N Ca Ge N", "substrate_atoms": 28, "positions_from_the_learned_potential_A": [[-0.0, 3.9, 6.95], [-1.96, 5.84, 7.09], [1.95, 1.95, 9.68], [-0.01, 3.9, 9.62], [-0.0, 3.9, 12.46], [1.95, 1.95, 12.46], [-1.95, 5.85, 15.22], [-0.0, 3.9, 15.22], [0.0, 3.9, 17.97], [1.95, 1.95, 17.97], [-1.95, 5.83, 20.75], [0.05, 3.91, 20.84], [-0.01, 7.78, 23.36], [-1.94, 5.61, 23.42], [-0.0, 7.8, 6.95], [1.95, 5.84, 7.09], [-1.95, 1.95, 9.68], [3.89, 3.9, 9.62], [0.0, 0.0, 12.46], [1.95, 5.85, 12.46], [-1.95, 1.95, 15.22], [0.0, 0.0, 15.22], [0.0, 0.0, 17.97], [1.95, 5.85, 17.97], [-1.94, 1.97, 20.68], [3.78, 3.94, 20.64], [0.11, 3.9, 23.64], [-1.99, 2.26, 23.76], [-0.1, 6.85, 43.45], [-2.03, 2.08, 43.05], [-1.56, 6.15, 42.82], [1.49, 3.7, 42.04], [-1.72, 4.46, 42.11], [-0.0, 0.14, 41.19], [-0.13, 4.03, 41.2], [-0.5, 2.38, 40.42], [0.16, 5.62, 40.25], [1.82, 2.12, 39.47], [1.82, 5.98, 39.46], [-2.39, 3.74, 38.64], [2.15, 4.37, 38.57], [-0.11, 4.06, 37.74], [-0.11, 0.16, 37.74], [-0.43, 6.32, 36.87], [0.2, 1.79, 36.87], [-2.06, 2.11, 36.01], [1.84, 2.11, 36.01], [1.52, 3.75, 35.15], [-1.75, 4.37, 35.15], [-0.11, 0.16, 34.28], [-0.11, 4.06, 34.28], [-0.43, 2.42, 33.42], [0.2, 5.69, 33.42], [1.84, 2.11, 32.55], [-2.06, 2.11, 32.55], [-2.38, 3.75, 31.69], [2.15, 4.37, 31.69], [-0.11, 4.06, 30.82], [-0.11, 0.16, 30.82], [-0.45, 6.33, 29.96], [0.18, 1.77, 29.94], [-2.09, 2.19, 29.08], [1.8, 2.14, 29.1], [1.4, 3.84, 28.45], [-1.76, 4.51, 28.06], [3.69, 4.04, 27.45], [-0.04, 4.16, 27.33], [-0.37, 2.65, 26.3], [0.39, 5.79, 26.49], [1.92, 1.97, 25.74], [2.03, 5.71, 25.59], [2.53, 4.02, 25.45]], "relaxed_positions_A": [[-0.0, 3.9, 6.95], [-1.96, 5.84, 7.09], [1.95, 1.95, 9.68], [-0.01, 3.9, 9.62], [0.0, 3.9, 12.46], [1.95, 1.95, 12.46], [-1.95, 5.85, 15.22], [0.0, 3.9, 15.22], [0.0, 3.9, 17.97], [1.95, 1.95, 17.97], [-1.95, 5.83, 20.76], [0.06, 3.91, 20.79], [-0.02, 7.77, 23.36], [-1.95, 5.62, 23.42], [-0.0, 7.8, 6.95], [1.95, 5.84, 7.09], [-1.95, 1.95, 9.68], [3.89, 3.9, 9.62], [0.0, 0.0, 12.46], [1.95, 5.85, 12.46], [-1.95, 1.95, 15.22], [0.0, 0.0, 15.22], [0.0, 0.0, 17.97], [1.95, 5.85, 17.97], [-1.94, 1.97, 20.71], [3.77, 3.96, 20.61], [0.12, 3.9, 23.66], [-1.99, 2.26, 23.75], [-0.1, 6.85, 43.45], [-2.03, 2.08, 43.05], [-1.56, 6.16, 42.82], [1.48, 3.7, 42.04], [-1.72, 4.46, 42.11], [-0.0, 0.14, 41.19], [-0.13, 4.03, 41.2], [-0.51, 2.38, 40.42], [0.16, 5.62, 40.25], [1.82, 2.12, 39.46], [1.81, 5.98, 39.46], [-2.4, 3.74, 38.64], [2.14, 4.37, 38.57], [-0.12, 4.06, 37.74], [-0.12, 0.16, 37.74], [-0.43, 6.33, 36.87], [0.2, 1.79, 36.87], [-2.07, 2.11, 36.01], [1.83, 2.11, 36.01], [1.52, 3.75, 35.15], [-1.75, 4.37, 35.15], [-0.12, 0.16, 34.28], [-0.12, 4.06, 34.28], [-0.43, 2.42, 33.42], [0.2, 5.7, 33.42], [1.84, 2.11, 32.55], [-2.07, 2.11, 32.55], [-2.38, 3.75, 31.69], [2.15, 4.37, 31.69], [-0.12, 4.06, 30.82], [-0.12, 0.16, 30.82], [-0.45, 6.33, 29.95], [0.17, 1.77, 29.94], [-2.09, 2.19, 29.09], [1.8, 2.14, 29.1], [1.41, 3.84, 28.45], [-1.76, 4.51, 28.06], [3.68, 4.03, 27.45], [-0.04, 4.16, 27.32], [-0.36, 2.66, 26.28], [0.4, 5.8, 26.48], [1.93, 1.96, 25.75], [2.04, 5.71, 25.59], [2.53, 4.02, 25.45]], "largest_force_eV_per_A": 0.059}, "notes_on_the_results": {"warnings": ["CaGeN₂'s bare levels, and so the dipole, are those of its partly filled plane, and may be far from a real surface's. So may the line-up, where the crystals hardly bond."]}, "run_times": ["structure search with the learned potential PET-MAD and D3 (72 atoms): 108 s on 16 vCPUs (Intel Xeon).", "r²SCAN+rVV10 potentials and edges of a bulk crystal in our DFT code, 2 runs (2 to 8 atoms): 4 to 5 s each on 16 vCPUs (AMD EPYC).", "HSE06 band edges of a bulk crystal in our DFT code, 2 runs (2 to 8 atoms): 5 to 9 s each on 16 vCPUs (AMD EPYC, Intel Xeon).", "r²SCAN+rVV10 relaxation of a slab in our DFT code, 3 runs (28 to 72 atoms): 21 to 174 s each on 16 vCPUs (AMD EPYC).", "r²SCAN+rVV10 single point of a slab in our DFT code, 3 runs (28 to 72 atoms): 9 to 73 s each on 16 vCPUs (AMD EPYC, Intel Xeon)."]}